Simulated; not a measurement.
{"series": "Pairs of Al on a site of Si with a defect on a site of C in 4H-SiC, at the charge +2", "what_changes": "the partner", "about": "These values are gathered from the members' own records, and the series may have further members that aren't given here. A pair of members is compared in the methods that have both. The methods disagree on it if two put it in opposite orders, each by more than any stated margin, and it's otherwise too close to tell if one is within that margin. Signs are counted likewise. A percentage is null where the mean size is within the margin. Agreement between methods doesn't show that they're right.", "quantities": [{"quantity": "the relaxation volume with the Fermi level tied to the conduction band's edge, in Å³", "methods_and_checks": ["Plane-wave PAW DFT, from supercells' stresses, with each method on its own lattice. Against measurements, and as a share of their mean size, HSE06 missed the volumes of 12 dopants in Si, Ge, GaAs and diamond by 20% on average, the pressure shifts of 16 levels in Si, Ge, GaAs and InP by 19%, and the traceless dipoles of 6 defects in Si and diamond by 26%, with every clear sign right. Most of those levels' shifts are largely the band's own. No other host was checked, and so no oxide or nitride."], "members": [{"member": "Cl on a site of C", "HSE06": 13.2, "DD-r²SCAN": 13.3, "r²SCAN": 13.5}, {"member": "F on a site of C", "HSE06": 7.3, "DD-r²SCAN": 7.3, "r²SCAN": 7.4}], "agreement": {"margin": 0.7, "all methods": {"on_each_member's_sign": {"agree": 2, "disagree": 0}, "on_each_pair's_order": {"agree": 1, "disagree": 0}}, "DD-r²SCAN against HSE06": {"on_each_member's_sign": {"agree": 2, "disagree": 0}, "on_each_pair's_order": {"agree": 1, "disagree": 0}, "mean_difference": 0.05, "mean_absolute_difference_as_percent_of_the_mean_size": 0.5, "mean_absolute_difference_in_changes_between_members_as_percent_of_their_mean_size": 1.7}, "r²SCAN against HSE06": {"on_each_member's_sign": {"agree": 2, "disagree": 0}, "on_each_pair's_order": {"agree": 1, "disagree": 0}, "mean_difference": 0.2, "mean_absolute_difference_as_percent_of_the_mean_size": 2.0, "mean_absolute_difference_in_changes_between_members_as_percent_of_their_mean_size": 3.4}}}]}